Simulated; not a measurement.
{"property": "segregation of a dopant, solute or vacancy to a planar fault", "host": "ZnO", "host_structure": "wurtzite", "fault": "prismatic stacking fault on (1 1 -2 0), with a shift of 1/2[1 -1 0 1]", "guest": "Ca on a site of Zn, neutral", "series": ["Guests on sites of Zn at the prismatic stacking fault on (1 1 -2 0), with a shift of 1/2[1 -1 0 1] in wurtzite ZnO"], "definition": "A segregation energy is that of the cell with the guest at a site, less that with it at the reference, 12.2 Å from the fault's middle. A negative one means that the fault binds the guest. The record is for this charge alone, which needn't be the stable one.", "method": "r²SCAN, with plane waves and PAW, in a fixed periodic cell of 240 sites, in which the faults lie 24 Å apart and the guest 10.4 Å from its images. The learned potential PET-MAD, which knows no charge, relaxed 24 starts, with the guest or its neighbours pushed off each site. r²SCAN relaxed every atom, from each ideal site, shaken and without symmetry. The plane waves faded out smoothly about a cutoff of 540 eV, with Gaussian smearing of 0.01 eV, and energies are taken to zero width. The k-mesh was 2×2×1, shifted off Γ. The DFT code's search for lower electronic states ran on each final structure, and included magnetic ones. HSE06 and PBEsol repeated the main sites as single points on r²SCAN's structures, at 510 and 510 eV. The structures were scaled by 0.999 for PBEsol, which brings the pure host to that functional's own volume. There is no spin–orbit coupling, and no vibration or temperature. Neighbours are listed out to 2.40 Å, or to 1.22 times the nearest one's distance if that is more.", "known_errors": "No segregation energy has been checked against a measurement. Wider or longer cells moved ten guests' energies by 0.003 eV (3%) on average, and at most by 0.019. A search with about three times the starts, and harder shakes, changed one of 32 cases drawn at random by over 0.01 eV: an interstitial H, by 0.08. None of those guests had a lone pair.", "segregation_energy_on_the_site_nearest_the_fault's_middle_eV": {"r2SCAN": -0.158, "HSE06": -0.131, "PBEsol": -0.122}, "agreement": "The methods agree on the sign. They span 0.036, or 26% of their mean size.", "sites": [{"height_ang": 0.93, "segregation_energy_eV": {"r2SCAN": -0.158, "HSE06": -0.131, "PBEsol": -0.122}, "r2SCAN": {"without_the_guest": {"neighbours_ang": "1 O at 1.932, 1 O at 1.970, 1 O at 1.975, 1 O at 2.062", "bader_charge_e": 1.28}, "neighbours_ang": "1 O at 2.182, 1 O at 2.192, 1 O at 2.218, 1 O at 2.306", "move_off_the_site_ang": 0.27, "bader_charge_e": 1.55, "gap_on_a_mesh_that_misses_the_band_edges_eV": 2.09}}, {"height_ang": 2.52, "segregation_energy_eV": {"r2SCAN": 0.076, "HSE06": 0.084, "PBEsol": 0.071}, "r2SCAN": {"without_the_guest": {"neighbours_ang": "1 O at 1.936, 1 O at 1.971, 2 O at 1.976", "bader_charge_e": 1.3}, "neighbours_ang": "1 O at 2.141, 1 O at 2.187, 1 O at 2.192, 1 O at 2.206", "move_off_the_site_ang": 0.06, "bader_charge_e": 1.54, "gap_on_a_mesh_that_misses_the_band_edges_eV": 2.09}}, {"height_ang": 4.15, "segregation_energy_eV": {"r2SCAN": -0.01}, "r2SCAN": {"without_the_guest": {"neighbours_ang": "2 O at 1.970, 2 O at 1.975", "bader_charge_e": 1.29}, "neighbours_ang": "3 O at 2.187, 1 O at 2.213", "move_off_the_site_ang": 0.06, "bader_charge_e": 1.54, "gap_on_a_mesh_that_misses_the_band_edges_eV": 2.09}}, {"height_ang": -5.77, "segregation_energy_eV": {"r2SCAN": 0.004}, "r2SCAN": {"without_the_guest": {"neighbours_ang": "3 O at 1.970, 1 O at 1.979", "bader_charge_e": 1.29}, "neighbours_ang": "3 O at 2.186, 1 O at 2.214", "move_off_the_site_ang": 0.06, "bader_charge_e": 1.54, "gap_on_a_mesh_that_misses_the_band_edges_eV": 2.09}}, {"height_ang": 10.62, "segregation_energy_eV": {"r2SCAN": 0.0}, "r2SCAN": {"without_the_guest": {"neighbours_ang": "3 O at 1.971, 1 O at 1.979", "bader_charge_e": 1.29}, "neighbours_ang": "3 O at 2.186, 1 O at 2.214", "move_off_the_site_ang": 0.06, "bader_charge_e": 1.54, "gap_on_a_mesh_that_misses_the_band_edges_eV": 2.09}}, {"height_ang": 12.24, "role": "the reference", "stands_at_eV": 0.0, "r2SCAN": {"without_the_guest": {"neighbours_ang": "3 O at 1.971, 1 O at 1.979", "bader_charge_e": 1.29}, "neighbours_ang": "3 O at 2.186, 1 O at 2.214", "move_off_the_site_ang": 0.06, "bader_charge_e": 1.54, "gap_on_a_mesh_that_misses_the_band_edges_eV": 2.09}}], "relaxation_volume_at_the_reference_from_the_cell's_pressure_r2SCAN_ang3": 8.8, "clean_fault_r2SCAN": {"energy_mJ_per_m2": 522, "expansion_along_the_normal_ang": 0.215, "volume_for_each_site_ang3": 11.92}, "perfect_crystal_r2SCAN": {"space_group": "P6_3mc (186)", "unstrained_cell_to_which_the_indices_refer": {"a_ang": 3.236, "b_ang": 3.236, "c_ang": 5.212, "alpha": 90.0, "beta": 90.0, "gamma": 120.0}, "bulk_modulus_at_fixed_shape_and_sites_GPa": 150, "unstrained_gap_eV": 1.26}, "structures_r2SCAN": {"about": "The atoms are those nearest the guest, in Å from it, with z along the fault's normal.", "cell_ang": [[10.423, 0.0, 0.0], [0.0, 11.208, 0.0], [-2.606, 0.0, 24.482]], "at_a_height_of_0.93_ang": ["Ca 0.000 0.000 0.000", "O 0.608 0.793 1.940", "O 0.622 -0.343 -2.074", "O -2.210 -0.174 0.038", "O 0.537 -2.242 0.014", "Zn -0.106 -2.213 -1.850", "O 3.035 -0.194 0.045", "Zn -0.114 2.590 1.768", "Zn 2.548 0.693 1.732", "Zn 2.564 -0.312 -1.909", "Zn -2.784 0.675 1.669", "Zn 2.493 -2.205 0.047", "O 0.511 3.295 0.049", "Zn -2.772 -0.244 -1.842", "Zn -0.132 -0.274 3.367", "Zn -2.731 -2.138 0.070", "Zn -0.117 -3.084 1.619", "O -2.084 -2.193 -1.808", "Zn -0.125 0.642 -3.523"], "at_the_reference": ["Ca 0.000 0.000 0.000", "O 0.636 1.037 1.816", "O 0.636 1.037 -1.816", "O 0.634 -2.093 0.000", "O -2.214 -0.002 0.000", "O 3.084 -0.002 0.000", "Zn 2.590 0.961 1.675", "Zn 2.590 0.961 -1.674", "Zn 2.589 -1.933 0.000", "Zn -0.061 2.848 -1.673", "Zn -0.061 2.848 1.673", "Zn -0.063 -2.871 -1.641", "Zn -0.063 -2.871 1.641", "Zn -0.063 0.011 -3.313", "Zn -0.063 0.011 3.313", "Zn -2.729 0.939 1.634", "Zn -2.729 0.939 -1.635", "Zn -2.730 -1.888 0.000"]}, "run_times": ["r²SCAN relaxation of the perfect crystal, in the DFT code (4 atoms): 13 s on 8 vCPUs (AMD EPYC).", "a search of a boundary's structures on the learned potential PET-MAD (60 atoms): 88 s on 16 vCPUs (AMD EPYC).", "r²SCAN relaxation of a fault, with single points of it and of the perfect crystal, in the DFT code (60 atoms): 965 s on 16 vCPUs (Intel Xeon).", "a search of a guest's sites and forms on the learned potential PET-MAD (240 atoms): 288 s on 16 vCPUs (AMD EPYC).", "r²SCAN runs of the wide cell without a guest, in the DFT code, 2 runs (240 atoms): 62 to 194 s each on 16 vCPUs (AMD EPYC, Intel Xeon).", "r²SCAN relaxation and single point of a guest at one site, in the DFT code, 6 runs (240 atoms): 368 to 2,852 s each on 16 vCPUs (AMD EPYC, Intel Xeon).", "HSE06 single points on r²SCAN's structures, in the DFT code (240 atoms): 88 s on one H100.", "PBEsol search for the perfect crystal's volume, in the DFT code (4 atoms): 4 s on 8 vCPUs (AMD EPYC).", "PBEsol single points on r²SCAN's structures, in the DFT code, 3 runs (240 atoms): 197 to 284 s each on 16 vCPUs (AMD EPYC)."]}